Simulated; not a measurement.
{"series": "Wet etching by OH⁻, with 3 further water molecules: Si(OSiH₃)–OSiH₃, with OH or F on the centre", "what_changes": "the number of F groups on the centre", "about": "These values are gathered from the members' own records, and the series may have further members that aren't given here. A pair of members is compared in the methods that have both. The methods disagree on it if two put it in opposite orders, each by more than any stated margin, and it's otherwise too close to tell if one is within that margin. Signs are counted likewise. A percentage is null where the mean size is within the margin. Agreement between methods doesn't show that they're right.", "quantities": [{"quantity": "the free-energy barrier at 25 °C, in kJ/mol, as the largest rise from the separate reactants, their complex or an intermediate", "methods_and_checks": ["Each cluster is a free molecule, whose name gives the bond that breaks after a dash, or as atoms 1 and 2 of its SMILES, and one step's rate isn't a film's etch rate. The functionals' values are def2-TZVPD single points by PySCF 2.15.1, in SMD water unless another continuum is named, on B3LYP-D4's structures, which a learned potential proposed, and with B3LYP-D4's vibrations. Any CCSD(T) is Psi4 1.11's DLPNO, with MP2's correction to the basis limit and ωB97M-V's solvation. The separate reactants are the cluster alone, and the etchant with its waters, each at 1 mol/L but for water, which is pure. Every method's barrier is along the path whose top is the lowest found by ωB97M-V, though it may start from a minimum beside that path, and every method's highest free energy is on that same path, which needn't be the lowest by the other methods. These calculations missed their check against measurements. ωB97M-V's barriers are 13 kJ/mol (17%) off on average for molecules in water, and order 49 of 53 clearly different pairs rightly, but its differences are about as far off as the measured ones are large. Against films' etch rates it's 27 kJ/mol (30%) off for Si, Ge and their compounds, and 44 (54%) too low for metals' oxides. It orders only 24 of 35 clear pairs of films rightly, and wrongly makes nitride faster than silica in dilute HF, and Ge slower than Si in H₂O₂.", "Water's own path also runs in such a bath, so a barrier above water's doesn't mean that this etchant slows the step."], "members": [{"member": "Si(OSiH₃)(OH)₂–OSiH₃", "note": "Associative.", "ωB97M-V": 53.6, "PBE0-D3(BJ)": 62.0, "r²SCAN-D4": 54.5, "LC-ωPBE-D3(BJ)": 58.4, "CCSD(T)": 58.4, "ωB97M-V in C-PCM": 51.9}, {"member": "Si(OSiH₃)(OH)F–OSiH₃", "note": "Associative.", "ωB97M-V": 59.3, "PBE0-D3(BJ)": 63.4, "r²SCAN-D4": 53.4, "LC-ωPBE-D3(BJ)": 64.2, "CCSD(T)": 68.4, "ωB97M-V in C-PCM": 53.9}, {"member": "Si(OSiH₃)F₂–OSiH₃", "note": "Associative.", "ωB97M-V": 65.6, "PBE0-D3(BJ)": 61.7, "r²SCAN-D4": 56.9, "LC-ωPBE-D3(BJ)": 68.1, "CCSD(T)": 66.8, "ωB97M-V in C-PCM": 63.2}], "agreement": {"margin": 4.0, "all methods": {"on_each_member's_sign": {"agree": 3, "disagree": 0}, "on_each_pair's_order": {"agree": 0, "disagree": 0, "too_close_to_tell": 3}}, "PBE0-D3(BJ) against ωB97M-V": {"on_each_member's_sign": {"agree": 3, "disagree": 0}, "on_each_pair's_order": {"agree": 0, "disagree": 0, "too_close_to_tell": 3}, "mean_difference": 2.87, "mean_absolute_difference_as_percent_of_the_mean_size": 9.2, "mean_absolute_difference_in_changes_between_members_as_percent_of_their_mean_size": 102.5}, "r²SCAN-D4 against ωB97M-V": {"on_each_member's_sign": {"agree": 3, "disagree": 0}, "on_each_pair's_order": {"agree": 0, "disagree": 0, "too_close_to_tell": 3}, "mean_difference": -4.57, "mean_absolute_difference_as_percent_of_the_mean_size": 8.7, "mean_absolute_difference_in_changes_between_members_as_percent_of_their_mean_size": 80.0}, "LC-ωPBE-D3(BJ) against ωB97M-V": {"on_each_member's_sign": {"agree": 3, "disagree": 0}, "on_each_pair's_order": {"agree": 2, "disagree": 0, "too_close_to_tell": 1}, "mean_difference": 4.07, "mean_absolute_difference_as_percent_of_the_mean_size": 6.8, "mean_absolute_difference_in_changes_between_members_as_percent_of_their_mean_size": 20.0}, "CCSD(T) against ωB97M-V": {"on_each_member's_sign": {"agree": 3, "disagree": 0}, "on_each_pair's_order": {"agree": 2, "disagree": 0, "too_close_to_tell": 1}, "mean_difference": 5.03, "mean_absolute_difference_as_percent_of_the_mean_size": 8.5, "mean_absolute_difference_in_changes_between_members_as_percent_of_their_mean_size": 65.8}, "ωB97M-V in C-PCM against ωB97M-V": {"on_each_member's_sign": {"agree": 3, "disagree": 0}, "on_each_pair's_order": {"agree": 2, "disagree": 0, "too_close_to_tell": 1}, "mean_difference": -3.17, "mean_absolute_difference_as_percent_of_the_mean_size": 5.3, "mean_absolute_difference_in_changes_between_members_as_percent_of_their_mean_size": 30.8}}}, {"quantity": "the path's highest free energy above the separate reactants at 25 °C, in kJ/mol", "methods_and_checks": ["Each cluster is a free molecule, whose name gives the bond that breaks after a dash, or as atoms 1 and 2 of its SMILES, and one step's rate isn't a film's etch rate. The functionals' values are def2-TZVPD single points by PySCF 2.15.1, in SMD water unless another continuum is named, on B3LYP-D4's structures, which a learned potential proposed, and with B3LYP-D4's vibrations. Any CCSD(T) is Psi4 1.11's DLPNO, with MP2's correction to the basis limit and ωB97M-V's solvation. The separate reactants are the cluster alone, and the etchant with its waters, each at 1 mol/L but for water, which is pure. Every method's barrier is along the path whose top is the lowest found by ωB97M-V, though it may start from a minimum beside that path, and every method's highest free energy is on that same path, which needn't be the lowest by the other methods. These calculations missed their check against measurements. ωB97M-V's barriers are 13 kJ/mol (17%) off on average for molecules in water, and order 49 of 53 clearly different pairs rightly, but its differences are about as far off as the measured ones are large. Against films' etch rates it's 27 kJ/mol (30%) off for Si, Ge and their compounds, and 44 (54%) too low for metals' oxides. It orders only 24 of 35 clear pairs of films rightly, and wrongly makes nitride faster than silica in dilute HF, and Ge slower than Si in H₂O₂.", "Water's own path also runs in such a bath, so a barrier above water's doesn't mean that this etchant slows the step."], "members": [{"member": "Si(OSiH₃)(OH)₂–OSiH₃", "ωB97M-V": 38.5, "PBE0-D3(BJ)": 44.6, "r²SCAN-D4": 33.3, "LC-ωPBE-D3(BJ)": 48.9, "CCSD(T)": 46.1, "ωB97M-V in C-PCM": 34.5}, {"member": "Si(OSiH₃)(OH)F–OSiH₃", "ωB97M-V": 31.0, "PBE0-D3(BJ)": 35.4, "r²SCAN-D4": 23.7, "LC-ωPBE-D3(BJ)": 39.9, "CCSD(T)": 40.1, "ωB97M-V in C-PCM": 26.0}, {"member": "Si(OSiH₃)F₂–OSiH₃", "ωB97M-V": 35.4, "PBE0-D3(BJ)": 41.4, "r²SCAN-D4": 30.0, "LC-ωPBE-D3(BJ)": 43.3, "CCSD(T)": 44.2, "ωB97M-V in C-PCM": 35.4}], "agreement": {"margin": 4.0, "all methods": {"on_each_member's_sign": {"agree": 3, "disagree": 0}, "on_each_pair's_order": {"agree": 1, "disagree": 0, "too_close_to_tell": 2}}, "PBE0-D3(BJ) against ωB97M-V": {"on_each_member's_sign": {"agree": 3, "disagree": 0}, "on_each_pair's_order": {"agree": 2, "disagree": 0, "too_close_to_tell": 1}, "mean_difference": 5.5, "mean_absolute_difference_as_percent_of_the_mean_size": 15.7, "mean_absolute_difference_in_changes_between_members_as_percent_of_their_mean_size": 22.7}, "r²SCAN-D4 against ωB97M-V": {"on_each_member's_sign": {"agree": 3, "disagree": 0}, "on_each_pair's_order": {"agree": 2, "disagree": 0, "too_close_to_tell": 1}, "mean_difference": -5.97, "mean_absolute_difference_as_percent_of_the_mean_size": 17.1, "mean_absolute_difference_in_changes_between_members_as_percent_of_their_mean_size": 28.0}, "LC-ωPBE-D3(BJ) against ωB97M-V": {"on_each_member's_sign": {"agree": 3, "disagree": 0}, "on_each_pair's_order": {"agree": 1, "disagree": 0, "too_close_to_tell": 2}, "mean_difference": 9.07, "mean_absolute_difference_as_percent_of_the_mean_size": 25.9, "mean_absolute_difference_in_changes_between_members_as_percent_of_their_mean_size": 33.3}, "CCSD(T) against ωB97M-V": {"on_each_member's_sign": {"agree": 3, "disagree": 0}, "on_each_pair's_order": {"agree": 2, "disagree": 0, "too_close_to_tell": 1}, "mean_difference": 8.5, "mean_absolute_difference_as_percent_of_the_mean_size": 24.3, "mean_absolute_difference_in_changes_between_members_as_percent_of_their_mean_size": 20.0}, "ωB97M-V in C-PCM against ωB97M-V": {"on_each_member's_sign": {"agree": 3, "disagree": 0}, "on_each_pair's_order": {"agree": 2, "disagree": 0, "too_close_to_tell": 1}, "mean_difference": -3.0, "mean_absolute_difference_as_percent_of_the_mean_size": 8.6, "mean_absolute_difference_in_changes_between_members_as_percent_of_their_mean_size": 66.7}}}]}